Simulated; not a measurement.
{"formula": "K3NbF8", "space_group": "P6_3mc", "property": "Bader charges", "method": {"name": "r²SCAN, with Bader's analysis of the density", "program": "our DFT code", "known_error": "In our tests on over 100 crystals, our DFT code's and VASP's mean charges of an element differed by 0.01 e in the median, and by about 0.3 e at most, in perchlorates, where our DFT code's match a calculation with all the electrons."}, "notes": ["Sites are numbered by element in the order of the structure's list, and are given only where an element's atoms differ by 0.05 e or more.", "A Bader charge is not an oxidation state: in a salt it's usually smaller, and in an alloy it also counts how the atoms share the space.", "Our own script averages the atoms' charges, and gives any maximum of the density on a bond between two like atoms of a non-metal or metalloid to those atoms.", "The remaining notes are on the crystal's structure and ground state.", "The gap of a halide in r²SCAN is typically 25 to 35% too narrow, by our tests."], "structure": {"cell": {"a": 8.221, "c": 6.243}, "sites": [["K", "6c", 0.1543, 0.8457, 0], ["Nb", "2b", "1/3", "2/3", 0.4957], ["F", "2a", 0, 0, 0.2579], ["F", "2b", "1/3", "2/3", 0.8098], ["F", "6c", 0.2006, 0.7994, 0.5729], ["F", "6c", 0.438, 0.562, 0.2888]], "relaxed_in": "r²SCAN", "starting_structure": "a guess, made by putting other elements into another crystal's structure, and relaxing or resizing it with learned potentials"}, "values": {"mean_charges_e": {"K": 0.9, "Nb": 3.15, "F": -0.73}, "charges_of_unlike_sites_e": {"F1": -0.87, "F2": -0.7, "F3": -0.71, "F4": -0.72}, "mean_basin_volumes_Å3": {"K": 18.6, "Nb": 8.4, "F": 14.8}}, "ground_state": {"method": "r²SCAN", "program": "our DFT code", "energy_above_hull_meV_per_atom": 0, "magnetic_order": "none"}, "run_times": {"this_property": ["Our DFT code, r²SCAN single point with Bader charges (24 atoms, 150 k-points): 64 s on 4 vCPUs (Intel Xeon)."]}}